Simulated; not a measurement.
{"series": "Selective deposition: GaCl₃ [gallium trichloride] on a layer of aniline on each surface", "what_changes": "the surface", "about": "These values are gathered from the members' own records, and the series may have further members that aren't given here. A pair of members is compared in the methods that have both. The methods disagree on it if two put it in opposite orders, each by more than any stated margin, and it's otherwise too close to tell if one is within that margin. Signs are counted likewise. A percentage is null where the mean size is within the margin. Agreement between methods doesn't show that they're right.", "quantities": [{"quantity": "the whole precursor's adsorption energy on the full layer, in eV", "methods_and_checks": ["Plane-wave PAW DFT on slabs in the DFT code. Learned potentials proposed the structures, r²SCAN+rVV10 converged them, and any other method is a single point on those. Energies have no zero-point terms. Each member has the fastest of its searched reactions, by transition-state theory at 250 °C and 10 Pa, so the sort can change along the series. A product can fall back until its by-product leaves, or until a further step uses it up, which is assumed to take a second. An H atom that splits off an arriving molecule on a metal is assumed not to return. The layer is one packing in a small periodic cell, on an ideal slab, and a missing molecule repeats in every cell. A real layer has a range of gaps, and boundaries and dirt, and can spread aside to make room. A co-reactant can also change it, as by hydrolysing a silane's remaining ligands. So these numbers don't say whether a real film grows. No barrier in a layer has been checked against a measurement. Forty cases on layers were searched again, from another seed and with twice the effort. In r²SCAN+rVV10, 76 bound states moved by 0.06 eV on average (5% of the binding), and three were lower by 0.2 to 0.9 eV. 126 reactions' tops moved by 0.15 eV (13% of their mean distance from the gas's level): 12 were lower by 0.2 to 1.3 eV, and 14 higher by 0.2 to 1.0. So the fastest rate at 250 °C moved over a hundredfold on 17 of 75 faces. Both searches share their potentials and their rules for sites, and can miss the same path. These are calculated steps on ideal slabs, and no forecast of whether or where a film grows, even where the methods agree. A rule that we built on such steps called 22 of 50 published cases of selective deposition rightly (44%), where always saying “no selectivity” gets 25."], "members": [{"member": "amorphous Al₂O₃ with 7.2 OH per nm²", "r²SCAN+rVV10": -0.65, "rev-vdW-DF2": -0.49, "optB88-vdW": -0.64, "HSE06-D3(BJ)": -0.64, "ωB97M-V": -0.57}, {"member": "amorphous HfO₂ with 6.7 OH per nm²", "r²SCAN+rVV10": -1.14, "rev-vdW-DF2": -0.96, "optB88-vdW": -1.08, "HSE06-D3(BJ)": -1.14, "ωB97M-V": -1.11}, {"member": "bare Mo(110)", "r²SCAN+rVV10": -1.56, "rev-vdW-DF2": -1.34, "optB88-vdW": -1.46}, {"member": "bare TiN(100)", "r²SCAN+rVV10": -0.96, "optB88-vdW": -0.94}]}, {"quantity": "the energy of the fastest reaction's top on the full layer, from the reactants, in eV", "methods_and_checks": ["Plane-wave PAW DFT on slabs in the DFT code. Learned potentials proposed the structures, r²SCAN+rVV10 converged them, and any other method is a single point on those. Energies have no zero-point terms. Each member has the fastest of its searched reactions, by transition-state theory at 250 °C and 10 Pa, so the sort can change along the series. A product can fall back until its by-product leaves, or until a further step uses it up, which is assumed to take a second. An H atom that splits off an arriving molecule on a metal is assumed not to return. The layer is one packing in a small periodic cell, on an ideal slab, and a missing molecule repeats in every cell. A real layer has a range of gaps, and boundaries and dirt, and can spread aside to make room. A co-reactant can also change it, as by hydrolysing a silane's remaining ligands. So these numbers don't say whether a real film grows. No barrier in a layer has been checked against a measurement. Forty cases on layers were searched again, from another seed and with twice the effort. In r²SCAN+rVV10, 76 bound states moved by 0.06 eV on average (5% of the binding), and three were lower by 0.2 to 0.9 eV. 126 reactions' tops moved by 0.15 eV (13% of their mean distance from the gas's level): 12 were lower by 0.2 to 1.3 eV, and 14 higher by 0.2 to 1.0. So the fastest rate at 250 °C moved over a hundredfold on 17 of 75 faces. Both searches share their potentials and their rules for sites, and can miss the same path. These are calculated steps on ideal slabs, and no forecast of whether or where a film grows, even where the methods agree. A rule that we built on such steps called 22 of 50 published cases of selective deposition rightly (44%), where always saying “no selectivity” gets 25."], "members": [{"member": "amorphous Al₂O₃ with 7.2 OH per nm²", "note": "O–H* + GaCl₃ → O–GaCl₂* + HCl. Its top is a constrained structure, and no saddle.", "r²SCAN+rVV10": 0.89, "rev-vdW-DF2": 1.12, "optB88-vdW": 0.93, "HSE06-D3(BJ)": 0.87, "ωB97M-V": 0.63}, {"member": "amorphous HfO₂ with 6.7 OH per nm²", "note": "[C₆H₆N]* + GaCl₃ → Cl* + [C₆H₆N]GaCl₂, where the inhibitor's group is in square brackets. Its top is a constrained structure, and no saddle. Somewhere on its path other bonds changed too, or an inhibitor was pushed up.", "r²SCAN+rVV10": -0.15, "rev-vdW-DF2": 0.02, "optB88-vdW": -0.18, "HSE06-D3(BJ)": -0.15, "ωB97M-V": -0.21}, {"member": "bare Mo(110)", "note": "GaCl₃ → GaCl₂* + Cl*. Its top is a constrained structure, and no saddle. Somewhere on its path inhibitors have moved across the face, with no barrier calculated for that.", "rev-vdW-DF2": -0.76, "optB88-vdW": -1.05}, {"member": "bare TiN(100)", "note": "[C₆H₆N]* + GaCl₃ → Cl* + [C₆H₆N]GaCl₂, where the inhibitor's group is in square brackets.", "r²SCAN+rVV10": 0.56, "rev-vdW-DF2": 0.83, "optB88-vdW": 0.64}]}, {"quantity": "the whole precursor's adsorption energy on the layer with one molecule missing, in eV", "methods_and_checks": ["Plane-wave PAW DFT on slabs in the DFT code. Learned potentials proposed the structures, r²SCAN+rVV10 converged them, and any other method is a single point on those. Energies have no zero-point terms. Each member has the fastest of its searched reactions, by transition-state theory at 250 °C and 10 Pa, so the sort can change along the series. A product can fall back until its by-product leaves, or until a further step uses it up, which is assumed to take a second. An H atom that splits off an arriving molecule on a metal is assumed not to return. The layer is one packing in a small periodic cell, on an ideal slab, and a missing molecule repeats in every cell. A real layer has a range of gaps, and boundaries and dirt, and can spread aside to make room. A co-reactant can also change it, as by hydrolysing a silane's remaining ligands. So these numbers don't say whether a real film grows. No barrier in a layer has been checked against a measurement. Forty cases on layers were searched again, from another seed and with twice the effort. In r²SCAN+rVV10, 76 bound states moved by 0.06 eV on average (5% of the binding), and three were lower by 0.2 to 0.9 eV. 126 reactions' tops moved by 0.15 eV (13% of their mean distance from the gas's level): 12 were lower by 0.2 to 1.3 eV, and 14 higher by 0.2 to 1.0. So the fastest rate at 250 °C moved over a hundredfold on 17 of 75 faces. Both searches share their potentials and their rules for sites, and can miss the same path. These are calculated steps on ideal slabs, and no forecast of whether or where a film grows, even where the methods agree. A rule that we built on such steps called 22 of 50 published cases of selective deposition rightly (44%), where always saying “no selectivity” gets 25."], "members": [{"member": "amorphous Al₂O₃ with 7.2 OH per nm²", "note": "It binds more strongly beyond a barrier to its entry.", "r²SCAN+rVV10": -1.27, "rev-vdW-DF2": -1.03, "optB88-vdW": -1.26, "HSE06-D3(BJ)": -1.25, "ωB97M-V": -1.28}, {"member": "amorphous HfO₂ with 6.7 OH per nm²", "r²SCAN+rVV10": -1.19, "rev-vdW-DF2": -1.0, "optB88-vdW": -1.19, "HSE06-D3(BJ)": -1.22, "ωB97M-V": -1.17}, {"member": "bare Mo(110)", "r²SCAN+rVV10": -1.78, "rev-vdW-DF2": -1.52, "optB88-vdW": -1.69}, {"member": "bare TiN(100)", "r²SCAN+rVV10": -1.79, "rev-vdW-DF2": -1.53, "optB88-vdW": -1.75}], "agreement": {"margin": 0.1, "all methods": {"on_each_member's_sign": {"agree": 4, "disagree": 0}, "on_each_pair's_order": {"agree": 4, "disagree": 0, "too_close_to_tell": 2}}, "rev-vdW-DF2 against r²SCAN+rVV10": {"on_each_member's_sign": {"agree": 4, "disagree": 0}, "on_each_pair's_order": {"agree": 4, "disagree": 0, "too_close_to_tell": 2}, "mean_difference": 0.237, "mean_absolute_difference_as_percent_of_the_mean_size": 15.8, "mean_absolute_difference_in_changes_between_members_as_percent_of_their_mean_size": 10.0}, "optB88-vdW against r²SCAN+rVV10": {"on_each_member's_sign": {"agree": 4, "disagree": 0}, "on_each_pair's_order": {"agree": 4, "disagree": 0, "too_close_to_tell": 2}, "mean_difference": 0.035, "mean_absolute_difference_as_percent_of_the_mean_size": 2.3, "mean_absolute_difference_in_changes_between_members_as_percent_of_their_mean_size": 13.0}, "HSE06-D3(BJ) against r²SCAN+rVV10": {"on_each_member's_sign": {"agree": 2, "disagree": 0}, "on_each_pair's_order": {"agree": 0, "disagree": 0, "too_close_to_tell": 1}, "mean_difference": -0.005, "mean_absolute_difference_as_percent_of_the_mean_size": 2.0, "mean_absolute_difference_in_changes_between_members_as_percent_of_their_mean_size": null}, "ωB97M-V against r²SCAN+rVV10": {"on_each_member's_sign": {"agree": 2, "disagree": 0}, "on_each_pair's_order": {"agree": 0, "disagree": 0, "too_close_to_tell": 1}, "mean_difference": 0.005, "mean_absolute_difference_as_percent_of_the_mean_size": 1.2, "mean_absolute_difference_in_changes_between_members_as_percent_of_their_mean_size": null}}}, {"quantity": "the energy of the fastest reaction's top on the layer with one molecule missing, from the reactants, in eV", "methods_and_checks": ["Plane-wave PAW DFT on slabs in the DFT code. Learned potentials proposed the structures, r²SCAN+rVV10 converged them, and any other method is a single point on those. Energies have no zero-point terms. Each member has the fastest of its searched reactions, by transition-state theory at 250 °C and 10 Pa, so the sort can change along the series. A product can fall back until its by-product leaves, or until a further step uses it up, which is assumed to take a second. An H atom that splits off an arriving molecule on a metal is assumed not to return. The layer is one packing in a small periodic cell, on an ideal slab, and a missing molecule repeats in every cell. A real layer has a range of gaps, and boundaries and dirt, and can spread aside to make room. A co-reactant can also change it, as by hydrolysing a silane's remaining ligands. So these numbers don't say whether a real film grows. No barrier in a layer has been checked against a measurement. Forty cases on layers were searched again, from another seed and with twice the effort. In r²SCAN+rVV10, 76 bound states moved by 0.06 eV on average (5% of the binding), and three were lower by 0.2 to 0.9 eV. 126 reactions' tops moved by 0.15 eV (13% of their mean distance from the gas's level): 12 were lower by 0.2 to 1.3 eV, and 14 higher by 0.2 to 1.0. So the fastest rate at 250 °C moved over a hundredfold on 17 of 75 faces. Both searches share their potentials and their rules for sites, and can miss the same path. These are calculated steps on ideal slabs, and no forecast of whether or where a film grows, even where the methods agree. A rule that we built on such steps called 22 of 50 published cases of selective deposition rightly (44%), where always saying “no selectivity” gets 25."], "members": [{"member": "amorphous Al₂O₃ with 7.2 OH per nm²", "note": "O–H* + GaCl₃ → O–GaCl₂* + HCl.", "r²SCAN+rVV10": -0.37, "rev-vdW-DF2": -0.13, "optB88-vdW": -0.29, "HSE06-D3(BJ)": -0.43, "ωB97M-V": -0.45}, {"member": "amorphous HfO₂ with 6.7 OH per nm²", "note": "O–H* + GaCl₃ → O–GaCl₂* + HCl. Somewhere on its path other bonds changed too, or an inhibitor was pushed up.", "r²SCAN+rVV10": -0.61, "rev-vdW-DF2": -0.28, "optB88-vdW": -0.52, "HSE06-D3(BJ)": -0.64, "ωB97M-V": -0.64}, {"member": "bare Mo(110)", "note": "GaCl₃ → its products* (Ga–Cl parted). It's taken to have no barrier, which DFT didn't test."}, {"member": "bare TiN(100)", "note": "GaCl₃ → GaCl₂* + Cl*. No top was located."}], "agreement": {"margin": 0.1, "all methods": {"on_each_member's_sign": {"agree": 2, "disagree": 0}, "on_each_pair's_order": {"agree": 1, "disagree": 0}}, "rev-vdW-DF2 against r²SCAN+rVV10": {"on_each_member's_sign": {"agree": 2, "disagree": 0}, "on_each_pair's_order": {"agree": 1, "disagree": 0}, "mean_difference": 0.285, "mean_absolute_difference_as_percent_of_the_mean_size": 58.2, "mean_absolute_difference_in_changes_between_members_as_percent_of_their_mean_size": 37.5}, "optB88-vdW against r²SCAN+rVV10": {"on_each_member's_sign": {"agree": 2, "disagree": 0}, "on_each_pair's_order": {"agree": 1, "disagree": 0}, "mean_difference": 0.085, "mean_absolute_difference_as_percent_of_the_mean_size": 17.3, "mean_absolute_difference_in_changes_between_members_as_percent_of_their_mean_size": 4.2}, "HSE06-D3(BJ) against r²SCAN+rVV10": {"on_each_member's_sign": {"agree": 2, "disagree": 0}, "on_each_pair's_order": {"agree": 1, "disagree": 0}, "mean_difference": -0.045, "mean_absolute_difference_as_percent_of_the_mean_size": 9.2, "mean_absolute_difference_in_changes_between_members_as_percent_of_their_mean_size": 12.5}, "ωB97M-V against r²SCAN+rVV10": {"on_each_member's_sign": {"agree": 2, "disagree": 0}, "on_each_pair's_order": {"agree": 1, "disagree": 0}, "mean_difference": -0.055, "mean_absolute_difference_as_percent_of_the_mean_size": 11.2, "mean_absolute_difference_in_changes_between_members_as_percent_of_their_mean_size": 20.8}}}]}